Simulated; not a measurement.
{"series": "Wet etching by ClO⁻, as an oxidant, with 3 further water molecules: SiH₂(OH) bound to a dopant", "what_changes": "the group that leaves", "about": "These values are gathered from the members' own records, and the series may have further members that aren't given here. A pair of members is compared in the methods that have both. The methods disagree on it if two put it in opposite orders, each by more than any stated margin, and it's otherwise too close to tell if one is within that margin. Signs are counted likewise. A percentage is null where the mean size is within the margin. Agreement between methods doesn't show that they're right.", "quantities": [{"quantity": "the free-energy barrier at 25 °C, in kJ/mol, as the largest rise from the separate reactants, their complex or an intermediate", "methods_and_checks": ["Each cluster is a free molecule, whose name gives the bond that breaks after a dash, or as atoms 1 and 2 of its SMILES, and one step's rate isn't a film's etch rate. The functionals' values are def2-TZVPD single points by PySCF 2.15.1, in SMD water unless another continuum is named, on B3LYP-D4's structures, which a learned potential proposed, and with B3LYP-D4's vibrations. Any CCSD(T) is Psi4 1.11's DLPNO, with MP2's correction to the basis limit and ωB97M-V's solvation. The separate reactants are the cluster alone, and the etchant with its waters, each at 1 mol/L but for water, which is pure. Every method's barrier is along the path whose top is the lowest found by ωB97M-V, though it may start from a minimum beside that path, and every method's highest free energy is on that same path, which needn't be the lowest by the other methods. These calculations missed their check against measurements. ωB97M-V's barriers are 13 kJ/mol (17%) off on average for molecules in water, and order 49 of 53 clearly different pairs rightly, but its differences are about as far off as the measured ones are large. Against films' etch rates it's 27 kJ/mol (30%) off for Si, Ge and their compounds, and 44 (54%) too low for metals' oxides. It orders only 24 of 35 clear pairs of films rightly, and wrongly makes nitride faster than silica in dilute HF, and Ge slower than Si in H₂O₂.", "The products' complex is the lowest oxidised form that was found, which may lie further steps beyond the last saddle.", "The search sought only the transfer of the oxidant's O, and not of its Cl, which may be much faster."], "members": [{"member": "SiH₂(OH)–SiH₃", "note": "Oxidation in one step.", "ωB97M-V": 36.9, "PBE0-D3(BJ)": 41.3, "r²SCAN-D4": 34.0, "LC-ωPBE-D3(BJ)": 44.1, "CCSD(T)": 41.6, "ωB97M-V in C-PCM": 35.4}, {"member": "SiH₂(OH)–BH₃⁻", "note": "Oxidation in one step. Its record lists a doubt.", "ωB97M-V": 82.5, "PBE0-D3(BJ)": 77.3, "r²SCAN-D4": 53.0, "LC-ωPBE-D3(BJ)": 100.7, "CCSD(T)": 80.9, "ωB97M-V in C-PCM": 85.6}, {"member": "SiH₂(OH)–PH₂", "note": "Oxidation in several steps.", "ωB97M-V": 47.9, "PBE0-D3(BJ)": 37.8, "LC-ωPBE-D3(BJ)": 66.3, "CCSD(T)": 43.1, "ωB97M-V in C-PCM": 41.9}, {"member": "SiH₂(OH)–AsH₂", "note": "Oxidation in one step.", "ωB97M-V": 35.5, "PBE0-D3(BJ)": 38.6, "r²SCAN-D4": 32.6, "LC-ωPBE-D3(BJ)": 40.7, "CCSD(T)": 39.7, "ωB97M-V in C-PCM": 34.2}, {"member": "SiH₂(OH)–SbH₂", "note": "Oxidation in one step.", "ωB97M-V": 35.6, "PBE0-D3(BJ)": 43.0, "r²SCAN-D4": 32.0, "LC-ωPBE-D3(BJ)": 43.9, "CCSD(T)": 38.2}]}, {"quantity": "the path's highest free energy above the separate reactants at 25 °C, in kJ/mol", "methods_and_checks": ["Each cluster is a free molecule, whose name gives the bond that breaks after a dash, or as atoms 1 and 2 of its SMILES, and one step's rate isn't a film's etch rate. The functionals' values are def2-TZVPD single points by PySCF 2.15.1, in SMD water unless another continuum is named, on B3LYP-D4's structures, which a learned potential proposed, and with B3LYP-D4's vibrations. Any CCSD(T) is Psi4 1.11's DLPNO, with MP2's correction to the basis limit and ωB97M-V's solvation. The separate reactants are the cluster alone, and the etchant with its waters, each at 1 mol/L but for water, which is pure. Every method's barrier is along the path whose top is the lowest found by ωB97M-V, though it may start from a minimum beside that path, and every method's highest free energy is on that same path, which needn't be the lowest by the other methods. These calculations missed their check against measurements. ωB97M-V's barriers are 13 kJ/mol (17%) off on average for molecules in water, and order 49 of 53 clearly different pairs rightly, but its differences are about as far off as the measured ones are large. Against films' etch rates it's 27 kJ/mol (30%) off for Si, Ge and their compounds, and 44 (54%) too low for metals' oxides. It orders only 24 of 35 clear pairs of films rightly, and wrongly makes nitride faster than silica in dilute HF, and Ge slower than Si in H₂O₂.", "The products' complex is the lowest oxidised form that was found, which may lie further steps beyond the last saddle.", "The search sought only the transfer of the oxidant's O, and not of its Cl, which may be much faster."], "members": [{"member": "SiH₂(OH)–SiH₃", "ωB97M-V": 36.9, "PBE0-D3(BJ)": 41.3, "r²SCAN-D4": 34.0, "LC-ωPBE-D3(BJ)": 44.1, "CCSD(T)": 41.6, "ωB97M-V in C-PCM": 35.4}, {"member": "SiH₂(OH)–BH₃⁻", "ωB97M-V": 82.5, "PBE0-D3(BJ)": 77.3, "r²SCAN-D4": 53.0, "LC-ωPBE-D3(BJ)": 100.7, "CCSD(T)": 80.9, "ωB97M-V in C-PCM": 85.6}, {"member": "SiH₂(OH)–PH₂", "ωB97M-V": 47.9, "PBE0-D3(BJ)": 37.8, "LC-ωPBE-D3(BJ)": 66.3, "CCSD(T)": 43.1, "ωB97M-V in C-PCM": 41.9}, {"member": "SiH₂(OH)–AsH₂", "ωB97M-V": 35.5, "PBE0-D3(BJ)": 38.6, "r²SCAN-D4": 32.6, "LC-ωPBE-D3(BJ)": 40.7, "CCSD(T)": 39.7, "ωB97M-V in C-PCM": 34.2}, {"member": "SiH₂(OH)–SbH₂", "ωB97M-V": 35.6, "PBE0-D3(BJ)": 43.0, "r²SCAN-D4": 32.0, "LC-ωPBE-D3(BJ)": 43.9, "CCSD(T)": 38.2}]}]}